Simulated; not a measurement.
{"formula": "Cs3GdSb2O6", "space_group": "P-3m1", "property": "effective masses", "method": {"name": "r²SCAN without spin–orbit coupling or phonons, as the bare bands' conductivity masses, averaged over each edge's carriers at 300 K", "program": "The DFT code and BoltzTraP2 26.3.1", "known_error": "We have no test on magnets, whose masses depend strongly on the functional."}, "notes": ["A carrier's mass is the harmonic mean over directions.", "The distance to the next band is the least at one k-point, among the states within 0.1 eV of the edge.", "A density-of-states mass is that of one band with both spins which would hold as many carriers.", "Spin–orbit coupling on its heavy atoms can change the masses markedly.", "The moments are held in their order, which a real crystal may have lost at 300 K. Another order, even of nearly the same energy, can halve or double a heavy mass.", "The remaining notes are on the crystal's structure and ground state.", "The gap in r²SCAN is typically 20 to 30% too narrow, by our tests.", "r²SCAN can choose the wrong magnetic order, or give one to a crystal that really has none."], "caution": "The crystal's structure or ground state is in some doubt; see the notes after the results.", "values": {"electron_mass_mₑ": 1.7, "electron_masses_by_direction_mₑ": {"in the ab plane": 1.2, "along c": 5.6}, "electron_density_of_states_mass_mₑ": 2.8, "effective_density_of_conduction_states_at_300_K_per_cm3": 1.2e+20, "conduction_bottom_at": "A", "distance_to_the_next_conduction_band_of_its_spin_eV": 0.0, "distance_to_the_conduction_bottom_of_the_other_spin_eV": 0.03, "hole_mass_mₑ": 1.1, "hole_masses_by_direction_mₑ": {"in the ab plane": 0.97, "along c": 1.7}, "hole_density_of_states_mass_mₑ": 0.69, "effective_density_of_valence_states_at_300_K_per_cm3": 1.4e+19, "valence_top_at": "Γ", "distance_to_the_next_valence_band_of_its_spin_eV": 0.79, "distance_to_the_valence_top_of_the_other_spin_eV": 0.19}, "structure": {"cell": {"a": 6.294, "c": 7.9}, "sites": [["Cs", "1a", 0, 0, 0], ["Cs", "2d", "1/3", "2/3", 0.3267], ["Gd", "1b", 0, 0, 0.5], ["Sb", "2d", "1/3", "2/3", 0.7822], ["O", "6i", 0.1749, 0.8251, 0.6692]], "relaxed_in": "r²SCAN", "starting_structure": "a guess, made by putting other elements into another crystal's structure, and relaxing or resizing it with learned potentials"}, "ground_state": {"method": "r²SCAN", "program": "dft", "energy_above_hull_meV_per_atom": 0, "magnetic_order": "ferromagnetic", "kind_of_order_is_decided_in_this_method": false}, "notes_on_the_results": {"notes": ["Two bands of one spin meet at the conduction bottom, to within 5 meV.", "The remaining notes are on the crystal's structure and ground state.", "The magnetic order is undecided, since the lowest states are too close to rank with confidence.", "The gap depends on the order: in r²SCAN and on the same k-points, another state, with opposed spins and no net moment, has a gap that is 0.10 eV wider."]}, "run_times": {"this_property": ["r²SCAN single point with band energies, 5 runs (12 atoms, 144 k-points, spin-polarised): from 9 s (bands at 31 k-points) to 29 s (bands at 320 k-points) on 16 vCPUs (AMD EPYC), summing to 99 s.", "r²SCAN single point with band energies (12 atoms, 144 k-points, bands at 1 k-point, spin-polarised): 44 s on 4 vCPUs (Intel Xeon).", "BoltzTraP2, band interpolation and Boltzmann transport (12 atoms, 8 bands, 416 irreducible k-points): 5 s on 4 vCPUs (Intel Xeon).", "Together these used 30 vCPU-minutes."]}}